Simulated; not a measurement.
{"material": "I4/mmm TaNi₂(001) on Cm B₄C(010)", "family": "metals on semiconductors and insulators", "design": {"substrate": "B4C", "film": "TaNi2", "fit": 1}, "method": "One abrupt interface between two stoichiometric slabs in vacuum, at 0 K, with the film strained to the substrate. Indices are on the axes of each space group's standard setting. Each crystal was relaxed beforehand in r²SCAN+rVV10 in VASP. The learned potential PET-MAD ranked its faces and endings, and with D3 chose the arrangement, and but for magnetic metals and some other magnets set the film's thinning and inner displacements and each slab's far face, which DFT holds as they are. r²SCAN+rVV10 in our DFT code (PAW, 480 eV, dipole correction) relaxed up to 6 Å on each side of the interface, and the same atoms of each slab alone, for up to three pairs of endings. The values are those of the pair with the highest work of separation less the cost of its two cuts, which is the potential's less what the bare slabs gain in DFT. Band edges are those of the unstrained bulk crystals in HSE06, plus any spin–orbit shift from r²SCAN in VASP, lined up by the atoms' potentials in each slab's middle, and followed to the interface along any field there.", "check_against_measurements": {"summary": "The barriers were compared with published measurements on 249 pairs, whatever face was measured and with a pair's two barriers related by its measured gap, and were 0.45 eV off for electrons and 0.53 for holes (root mean square), with the largest misses on wide gaps. Their differences between two substrates under one metal beat predicting none, though for electrons only narrowly without the gaps of over 5 eV, but those between two metals on one substrate didn't: they were 0.44 eV off against 0.38, though 70% of those measured at 0.2 eV or more had the right sign. The works were compared with those of 62 pairs, mostly from liquid drops on ceramics or glass and then raised by 28% (the median by which the solid metals' calculated surface energies exceed their liquids' measured surface tensions), and were 0.76 J/m² too high on average, most of all on nitrides, SiC and diamond, and their differences were worse than predicting none (1.04 against 0.54 J/m²). The dipole is unchecked. Where two metals' barriers were calculated to differ by 0.65 eV or more, the measured difference was typically a third of that, so a ranking of metals is the calculation's, and may not hold in real contacts. The 25 electron barriers that were calculated at 0.6 eV or less, with 1.5 eV or more for holes, were 0.5 eV too low on average. About a fifth of the library was added after this comparison: most of its magnets, ordered alloys and semimetals, every crystal of over 24 atoms, and those with Pr, Nd or a noble gas. Eleven electron barriers with those metals, seven of them Cr's, were then 0.77 eV off, or 0.43 without Cr on BN, which was 2.2 eV too low. Three more were stopped unfinished.", "properties": {"electron barrier": {"bar": "missed, with an error in a change of substrate of 0.63 eV, against a bar of 0.40 and 1.31 for predicting no change", "least_change_taken_as_resolved": "0.65 eV"}, "hole barrier": {"bar": "missed, with an error in a change of substrate of 0.80 eV, against a bar of 0.40 and 1.71 for predicting no change", "least_change_taken_as_resolved": "0.8 eV"}}, "failed": {"a barrier's change between two metals on one substrate": "an error of 0.44 eV, against a bar of 0.40 and 0.38 for predicting no change", "work of separation": "an error in a change of 1.04 J/m², against a bar of 0.45 and 0.54 for predicting no change"}}, "known_limit": "Against measurements of liquid metals on crystals with a gap, this method's works of separation did worse than predicting no change. They are those of ideal, clean faces, and can be many times the measured ones, above all on diamond, SiC and nitrides.", "warnings": ["B₄C is a small ordered cell, which stands for a crystal whose mixed atoms are usually disordered. Its gap and band edges may differ from a random one's by a few tenths of an eV.", "Real boron carbide's gap is much narrower than any ordered cell's.", "Nothing tests how far the two crystals would react in time, or whether this interface could be grown. Other faces, endings or oxygen contents can give very different values."], "caution": "Some of these results are doubtful; see the notes after them.", "substrate": {"formula": "B4C", "space_group": "Cm", "lattice_lengths_A": [8.747, 5.592, 5.041], "face": "(010)", "cells_in_the_ending": 1, "outer_planes_before_relaxing": "B₂, B₂ at 0.5 Å, B₄C₃ at 1.4 Å, B₂ at 2.3 Å", "on_the_relaxed_bare_face": "each element's outermost atom lies at a depth of 0.0 Å for B and 1.3 Å for C", "hse06_gap_eV": 3.78, "r2scan_rvv10_gap_without_spin_orbit_coupling_eV": 3.19, "spin_orbit_coupling_included": false, "bare_ionisation_energy_eV": 6.06, "bare_electron_affinity_eV": 2.27}, "film": {"formula": "TaNi2", "space_group": "I4/mmm", "lattice_lengths_A": [3.135, 3.135, 7.807], "face": "(001)", "cells_in_the_ending": 1, "outer_planes_before_relaxing": "Ni, Ta at 1.3 Å, Ni at 2.6 Å", "on_the_relaxed_bare_face": "each element's outermost atom lies at a depth of 0.0 Å for Ni and 1.3 Å for Ta", "note": "The lattice lengths are the unstrained crystal's, and the bare levels the strained film's.", "bare_work_function_eV": 5.2}, "fit": "8 cells of TaNi₂(001) on 2 of B₄C(010), with [110] along [100], in 77.3 Å² and 252 atoms; the film is strained by +1.9% and −3.6% in the plane and +0.7% along its normal", "values": {"electron_barrier_eV": 2.25, "hole_barrier_eV": 1.53, "work_of_separation_J_per_m2": 4.42, "shortest_distance_across_A": 1.84, "interface_dipole_eV": 0.68}, "standard_errors": {"work_of_separation_J_per_m2": 0.41, "electron_barrier_eV": 0.1, "hole_barrier_eV": 0.1, "interface_dipole_eV": 0.13, "shortest_distance_across_A": 0.04}, "definitions": {"electron_barrier_eV": "The substrate's conduction edge less the Fermi level.", "hole_barrier_eV": "The Fermi level less the substrate's valence edge.", "work_of_separation_J_per_m2": "The energy to part the interface into two relaxed slabs, with the film still strained.", "shortest_distance_across_A": "The shortest distance between an atom of the substrate and one of the film.", "interface_dipole_eV": "How far joining raises the film's levels against the substrate's, from where a common vacuum level puts them.", "standard_errors": "Rough allowances for tied endings, a field in a slab, charge in r²SCAN's bands or a semimetal's gap on the k-mesh. They aren't statistical, and leave out the method's own error."}, "search": ["the learned potential PET-MAD, with D3's dispersion, relaxed 32 placings of 2 pairs of endings, and has a work of separation of 4.64 J/m² for this one", "B₄C ends, before relaxing and in one cell of its face, in B₂, B₂ at 0.5 Å, B₄C₃ at 1.4 Å, B₂ at 2.3 Å", "TaNi₂ ends, before relaxing and in one cell of its face, in Ni, Ta at 1.3 Å, Ni at 2.6 Å"], "other_endings": ["in the same DFT with B₄C ending in B, B₂ at 0.5 Å, B at 1.0 Å, B₄C₃ at 1.9 Å (the cut goes through a plane of B₂, and leaves it partly filled, with B), which ranks 0.47 J/m² behind: electron barrier 2.45 eV, hole barrier 1.34 eV, dipole +0.42 eV and work of separation 3.60 J/m², with a bare ionisation energy of 6.12 eV for B₄C and Ni–B nearest across (its joined cell's furthest atom, of B, moved 1.45 Å; less sure, for states deep in a bare slab's gap and a rearranged joined cell)", "another pair of endings ties with the first, in this ranking or in the potential's alone, so its values could have come first"], "bonding": "shortest distance across 1.84 Å (Ni–B, the film's atom first); contacts within 1.17 times their covalent radii and 0.7 Å of both atoms' shortest: Ni–B 24.6 per nm² at 1.84–2.35 Å, Ni–C 3.9 per nm² at 2.03–2.18 Å, Ta–B 11.6 per nm² at 2.42–2.77 Å", "structure": {"cell_A": [[-4.211, 7.666, 0.0], [-5.872, -7.666, 0.0], [0.0, 0.0, 40.96]], "symbols": "B B B B B B B B C C C B B B B B B B B B B B B C C C B B B B B B B B B B B B C C C B B B B B B B B B B B B C C C B B B B B B B B B B B B C C C B B B B B B B B B B B B C C C B B B B B B B B B B B B C C C B B B B B B B B B B B B C C C B B B B B B B B B B B B C C C B B B B B B B B B B B B C C C B B B B B B B B B B B B C C C B B B B B B B B B B B B C C C B B B B Ni Ta Ni Ni Ta Ni Ni Ta Ni Ni Ta Ni Ni Ta Ni Ni Ta Ni Ni Ta Ni Ni Ta Ni Ni Ta Ni Ni Ta Ni Ni Ta Ni Ni Ta Ni Ni Ta Ni Ni Ta Ni Ni Ta Ni Ni Ta Ni Ni Ta Ni Ni Ta Ni Ni Ta Ni Ni Ta Ni Ni Ta Ni Ni Ta Ni Ni Ta Ni Ni Ta Ni", "substrate_atoms": 180, "positions_from_the_learned_potential_A": [[-7.91, -2.79, 6.52], [-6.5, -1.96, 6.51], [-6.5, -3.5, 7.04], [-7.9, -1.26, 7.05], [-2.15, 3.76, 7.82], [-5.41, -2.39, 7.83], [-6.35, -0.84, 7.8], [-1.74, 1.48, 7.57], [-2.98, 5.3, 7.85], [-0.73, 0.56, 7.93], [-2.77, 2.39, 7.92], [-7.94, -1.08, 8.76], [-6.45, -3.66, 8.77], [-5.83, -6.65, 9.18], [-3.51, 1.91, 9.19], [-6.44, -1.91, 9.25], [-7.95, -2.82, 9.27], [-3.52, 0.2, 9.73], [-5.84, -4.94, 9.74], [-5.05, 0.01, 10.63], [-2.5, 1.41, 10.63], [-3.47, 2.93, 10.62], [-3.87, 5.32, 10.67], [-0.86, 1.5, 10.63], [-2.79, 4.38, 10.63], [-5.77, -1.41, 10.62], [-5.84, -4.93, 11.53], [-3.51, 0.19, 11.53], [-7.94, -2.82, 11.99], [-6.44, -1.91, 12.0], [-3.51, 1.92, 12.05], [-5.83, -6.65, 12.06], [-6.45, -3.64, 12.51], [-7.95, -1.1, 12.52], [-2.11, 3.83, 13.42], [-5.44, -2.41, 13.42], [-6.41, -0.89, 13.42], [-1.78, 1.49, 13.42], [-2.96, 5.34, 13.42], [-0.69, 0.56, 13.42], [-2.85, 2.44, 13.42], [-7.95, -1.1, 14.32], [-6.45, -3.64, 14.33], [-5.83, -6.65, 14.78], [-3.51, 1.92, 14.79], [-6.44, -1.91, 14.84], [-7.94, -2.82, 14.86], [-3.51, 0.19, 15.31], [-5.84, -4.93, 15.32], [-5.04, -0.0, 16.22], [-2.51, 1.42, 16.22], [-3.47, 2.94, 16.22], [-3.89, 5.32, 16.22], [-0.86, 1.51, 16.22], [-2.8, 4.39, 16.22], [-5.78, -1.4, 16.22], [-5.84, -4.93, 17.12], [-3.51, 0.19, 17.13], [-7.94, -2.82, 17.58], [-6.44, -1.91, 17.59], [-3.51, 1.92, 17.64], [-5.83, -6.65, 17.65], [-6.45, -3.64, 18.1], [-7.95, -1.1, 18.11], [-7.98, -3.83, 19.02], [-5.44, -2.42, 19.04], [-6.4, -0.92, 19.02], [-1.77, 1.48, 18.95], [-2.96, 5.32, 19.02], [-0.7, 0.55, 18.99], [-2.83, 2.44, 19.0], [-7.94, -1.12, 19.88], [-6.45, -3.63, 19.95], [-5.85, -6.63, 20.31], [-3.49, 1.91, 20.34], [-6.45, -1.92, 20.49], [-7.95, -2.81, 20.49], [-3.48, 0.16, 20.89], [-5.83, -4.91, 20.92], [-5.01, -0.09, 21.76], [-2.48, 1.46, 21.75], [-3.5, 2.96, 21.75], [-3.94, 5.37, 22.09], [-0.84, 1.52, 21.72], [-2.94, 4.4, 21.72], [-5.7, -1.47, 21.81], [-5.75, -4.98, 22.72], [-3.44, 0.22, 22.7], [-3.47, 1.92, 23.19], [-5.74, -6.71, 23.18], [-2.87, -2.79, 6.52], [-5.67, 5.7, 6.51], [-5.67, 4.17, 7.04], [-2.86, -1.26, 7.05], [-7.19, 3.76, 7.82], [-4.58, 5.27, 7.83], [-1.31, -0.84, 7.8], [-6.78, 1.48, 7.57], [-3.81, -2.36, 7.85], [-5.77, 0.56, 7.93], [-7.81, 2.39, 7.92], [-2.9, -1.08, 8.76], [-5.62, 4.01, 8.77], [-5.0, 1.02, 9.18], [-8.55, 1.91, 9.19], [-5.61, 5.76, 9.25], [-2.91, -2.82, 9.27], [-8.56, 0.2, 9.73], [-5.0, 2.72, 9.74], [-5.88, -7.66, 10.63], [-7.54, 1.41, 10.63], [-4.3, -4.74, 10.62], [-4.7, -2.35, 10.67], [-5.9, 1.5, 10.63], [-3.62, -3.28, 10.63], [-4.94, 6.26, 10.62], [-5.01, 2.73, 11.53], [-8.55, 0.19, 11.53], [-2.9, -2.82, 11.99], [-5.61, 5.76, 12.0], [-8.55, 1.92, 12.05], [-5.0, 1.02, 12.06], [-5.62, 4.02, 12.51], [-2.91, -1.1, 12.52], [-7.15, 3.83, 13.42], [-4.61, 5.25, 13.42], [-1.37, -0.89, 13.42], [-6.82, 1.49, 13.42], [-3.79, -2.33, 13.42], [-5.73, 0.56, 13.42], [-7.89, 2.44, 13.42], [-2.91, -1.1, 14.32], [-5.62, 4.02, 14.33], [-5.0, 1.02, 14.78], [-8.55, 1.92, 14.79], [-5.61, 5.76, 14.84], [-2.9, -2.82, 14.86], [-8.55, 0.19, 15.31], [-5.01, 2.73, 15.32], [-4.21, 7.66, 16.22], [-7.55, 1.42, 16.22], [-4.3, -4.73, 16.22], [-4.72, -2.35, 16.22], [-5.9, 1.51, 16.22], [-3.63, -3.28, 16.22], [-4.95, 6.27, 16.22], [-5.01, 2.73, 17.12], [-8.55, 0.19, 17.13], [-2.9, -2.82, 17.58], [-5.61, 5.76, 17.59], [-8.55, 1.92, 17.64], [-5.0, 1.02, 17.65], [-5.62, 4.02, 18.1], [-2.91, -1.1, 18.11], [-2.95, -3.81, 19.02], [-4.61, 5.25, 19.04], [-1.36, -0.91, 19.03], [-6.78, 1.49, 18.96], [-3.8, -2.34, 19.03], [-5.72, 0.53, 18.99], [-7.86, 2.44, 18.98], [-2.89, -1.12, 19.91], [-5.64, 4.03, 19.91], [-4.98, 0.97, 20.32], [-8.54, 1.94, 20.31], [-5.63, 5.74, 20.49], [-2.93, -2.81, 20.5], [-8.57, 0.17, 20.76], [-5.01, 2.71, 20.8], [-0.03, -0.01, 21.71], [-7.5, 1.38, 21.64], [-4.21, -4.73, 21.75], [-4.85, -2.55, 22.46], [-5.89, 1.41, 21.66], [-3.65, -3.27, 21.82], [-5.04, 6.31, 21.88], [-5.17, 2.67, 22.48], [-8.51, 0.22, 22.44], [-8.38, 1.85, 23.16], [-5.06, 0.99, 23.19], [-2.56, -1.48, 34.45], [-0.56, -0.52, 33.2], [-2.55, -1.47, 31.84], [-0.56, -0.51, 30.57], [-2.55, -1.47, 29.26], [-4.49, -2.41, 27.9], [-2.58, -1.25, 26.65], [-0.53, -0.47, 25.34], [-2.19, -1.35, 23.54], [-5.6, -0.52, 34.45], [-3.61, 0.44, 33.2], [-5.6, -0.52, 31.84], [-3.6, 0.44, 30.57], [-5.6, -0.52, 29.26], [-7.57, -1.52, 27.99], [-5.58, -0.52, 26.59], [-3.71, 0.43, 25.16], [-5.91, -0.82, 23.77], [-4.66, 2.36, 34.45], [-2.67, 3.31, 33.2], [-4.66, 2.36, 31.84], [-2.66, 3.32, 30.57], [-4.65, 2.36, 29.26], [-6.61, 1.41, 27.93], [-4.65, 2.46, 26.7], [-2.66, 3.25, 25.32], [-4.88, 2.74, 24.3], [-3.5, -4.35, 34.45], [-5.71, 4.27, 33.2], [-3.49, -4.35, 31.84], [-5.71, 4.28, 30.57], [-3.49, -4.35, 29.26], [-5.53, -5.4, 27.94], [-3.59, -4.41, 26.63], [-5.84, 4.48, 25.5], [-7.06, 3.6, 23.49], [-6.54, -3.39, 34.45], [-4.55, -2.44, 33.2], [-6.54, -3.39, 31.84], [-4.55, -2.43, 30.57], [-6.54, -3.39, 29.26], [-2.6, 3.33, 27.93], [-6.4, -3.52, 26.62], [-4.47, -2.43, 25.21], [-6.29, -3.31, 23.81], [-8.65, 0.44, 34.45], [-6.65, 1.4, 33.2], [-8.65, 0.44, 31.84], [-6.65, 1.4, 30.57], [-8.64, 0.44, 29.26], [-0.53, -0.51, 27.94], [-8.58, 0.44, 26.69], [-6.66, 1.42, 25.29], [-8.42, 0.04, 24.27], [-1.61, 1.4, 34.45], [-5.49, -5.31, 33.2], [-1.61, 1.4, 31.84], [-5.49, -5.31, 30.57], [-1.61, 1.4, 29.26], [-3.66, 0.51, 27.94], [-1.65, 1.37, 26.62], [-5.43, -5.31, 25.14], [-1.68, 1.32, 23.99], [-3.72, 5.23, 34.45], [-7.6, -1.48, 33.2], [-3.71, 5.23, 31.84], [-7.59, -1.47, 30.57], [-3.71, 5.23, 29.26], [-5.8, 4.31, 27.98], [-3.75, 5.17, 26.71], [-7.52, -1.68, 25.5], [-3.71, 5.22, 24.11]], "relaxed_positions_A": [[-7.91, -2.79, 6.52], [-6.5, -1.96, 6.51], [-6.5, -3.5, 7.04], [-7.9, -1.26, 7.05], [-2.15, 3.76, 7.82], [-5.41, -2.39, 7.83], [-6.35, -0.84, 7.8], [-1.74, 1.48, 7.57], [-2.98, 5.3, 7.85], [-0.73, 0.56, 7.93], [-2.77, 2.39, 7.92], [-7.94, -1.08, 8.76], [-6.45, -3.66, 8.77], [-5.83, -6.65, 9.18], [-3.51, 1.91, 9.19], [-6.44, -1.91, 9.25], [-7.95, -2.82, 9.27], [-3.52, 0.2, 9.73], [-5.84, -4.94, 9.74], [-5.05, 0.01, 10.63], [-2.5, 1.41, 10.63], [-3.47, 2.93, 10.62], [-3.87, 5.32, 10.67], [-0.86, 1.5, 10.63], [-2.79, 4.38, 10.63], [-5.77, -1.41, 10.62], [-5.84, -4.93, 11.53], [-3.51, 0.19, 11.53], [-7.94, -2.82, 11.99], [-6.44, -1.91, 12.0], [-3.51, 1.92, 12.05], [-5.83, -6.65, 12.06], [-6.45, -3.64, 12.51], [-7.95, -1.1, 12.52], [-2.11, 3.83, 13.42], [-5.44, -2.41, 13.42], [-6.41, -0.89, 13.42], [-1.78, 1.49, 13.42], [-2.96, 5.34, 13.42], [-0.69, 0.56, 13.42], [-2.85, 2.44, 13.42], [-7.95, -1.1, 14.32], [-6.45, -3.64, 14.33], [-5.83, -6.65, 14.78], [-3.51, 1.92, 14.79], [-6.44, -1.91, 14.84], [-7.94, -2.82, 14.86], [-3.51, 0.19, 15.31], [-5.84, -4.93, 15.32], [-5.04, -0.0, 16.22], [-2.51, 1.42, 16.22], [-3.47, 2.94, 16.22], [-3.89, 5.32, 16.22], [-0.86, 1.51, 16.22], [-2.8, 4.39, 16.22], [-5.78, -1.4, 16.22], [-5.84, -4.93, 17.12], [-3.51, 0.19, 17.13], [-7.94, -2.82, 17.58], [-6.44, -1.91, 17.59], [-3.51, 1.92, 17.64], [-5.83, -6.65, 17.65], [-6.45, -3.64, 18.1], [-7.95, -1.1, 18.11], [-7.98, -3.82, 19.03], [-5.45, -2.41, 19.04], [-6.41, -0.91, 19.02], [-1.78, 1.49, 18.98], [-2.96, 5.34, 19.02], [-0.7, 0.56, 18.99], [-2.84, 2.44, 19.0], [-7.95, -1.12, 19.89], [-6.45, -3.63, 19.94], [-5.83, -6.63, 20.32], [-3.48, 1.92, 20.36], [-6.45, -1.91, 20.49], [-7.95, -2.81, 20.52], [-3.46, 0.16, 20.9], [-5.81, -4.9, 20.91], [-4.98, -0.11, 21.78], [-2.46, 1.48, 21.77], [-3.49, 2.97, 21.78], [-3.95, 5.35, 22.14], [-0.81, 1.52, 21.74], [-2.91, 4.41, 21.8], [-5.69, -1.46, 21.79], [-5.75, -4.96, 22.72], [-3.39, 0.21, 22.7], [-3.42, 1.89, 23.21], [-5.79, -6.68, 23.15], [-2.87, -2.79, 6.52], [-5.67, 5.7, 6.51], [-5.67, 4.17, 7.04], [-2.86, -1.26, 7.05], [-7.19, 3.76, 7.82], [-4.58, 5.27, 7.83], [-1.31, -0.84, 7.8], [-6.78, 1.48, 7.57], [-3.81, -2.36, 7.85], [-5.77, 0.56, 7.93], [-7.81, 2.39, 7.92], [-2.9, -1.08, 8.76], [-5.62, 4.01, 8.77], [-5.0, 1.02, 9.18], [-8.55, 1.91, 9.19], [-5.61, 5.76, 9.25], [-2.91, -2.82, 9.27], [-8.56, 0.2, 9.73], [-5.0, 2.72, 9.74], [-5.88, -7.66, 10.63], [-7.54, 1.41, 10.63], [-4.3, -4.74, 10.62], [-4.7, -2.35, 10.67], [-5.9, 1.5, 10.63], [-3.62, -3.28, 10.63], [-4.94, 6.26, 10.62], [-5.01, 2.73, 11.53], [-8.55, 0.19, 11.53], [-2.9, -2.82, 11.99], [-5.61, 5.76, 12.0], [-8.55, 1.92, 12.05], [-5.0, 1.02, 12.06], [-5.62, 4.02, 12.51], [-2.91, -1.1, 12.52], [-7.15, 3.83, 13.42], [-4.61, 5.25, 13.42], [-1.37, -0.89, 13.42], [-6.82, 1.49, 13.42], [-3.79, -2.33, 13.42], [-5.73, 0.56, 13.42], [-7.89, 2.44, 13.42], [-2.91, -1.1, 14.32], [-5.62, 4.02, 14.33], [-5.0, 1.02, 14.78], [-8.55, 1.92, 14.79], [-5.61, 5.76, 14.84], [-2.9, -2.82, 14.86], [-8.55, 0.19, 15.31], [-5.01, 2.73, 15.32], [-4.21, 7.66, 16.22], [-7.55, 1.42, 16.22], [-4.3, -4.73, 16.22], [-4.72, -2.35, 16.22], [-5.9, 1.51, 16.22], [-3.63, -3.28, 16.22], [-4.95, 6.27, 16.22], [-5.01, 2.73, 17.12], [-8.55, 0.19, 17.13], [-2.9, -2.82, 17.58], [-5.61, 5.76, 17.59], [-8.55, 1.92, 17.64], [-5.0, 1.02, 17.65], [-5.62, 4.02, 18.1], [-2.91, -1.1, 18.11], [-2.94, -3.81, 19.02], [-4.61, 5.25, 19.04], [-1.37, -0.9, 19.02], [-6.8, 1.49, 18.99], [-3.8, -2.32, 19.03], [-5.73, 0.54, 19.0], [-7.87, 2.45, 18.98], [-2.89, -1.11, 19.91], [-5.63, 4.03, 19.92], [-4.97, 0.97, 20.33], [-8.51, 1.95, 20.33], [-5.63, 5.76, 20.48], [-2.92, -2.8, 20.52], [-8.56, 0.18, 20.78], [-4.99, 2.72, 20.83], [-0.01, -0.03, 21.72], [-7.5, 1.4, 21.66], [-4.23, -4.69, 21.78], [-4.88, -2.51, 22.47], [-5.87, 1.42, 21.67], [-3.65, -3.24, 21.87], [-5.02, 6.3, 21.85], [-5.14, 2.65, 22.51], [-8.5, 0.24, 22.47], [-8.38, 1.87, 23.17], [-5.02, 0.96, 23.19], [-2.58, -1.56, 34.48], [-0.59, -0.6, 33.24], [-2.58, -1.56, 31.87], [-0.59, -0.6, 30.6], [-2.58, -1.56, 29.29], [-4.52, -2.47, 27.91], [-2.6, -1.38, 26.68], [-0.53, -0.62, 25.39], [-2.18, -1.48, 23.55], [-5.63, -0.6, 34.48], [-3.64, 0.35, 33.24], [-5.63, -0.6, 31.87], [-3.63, 0.36, 30.6], [-5.63, -0.6, 29.29], [-7.63, -1.59, 28.0], [-5.65, -0.6, 26.64], [-3.79, 0.32, 25.24], [-5.94, -0.87, 23.77], [-4.69, 2.27, 34.48], [-2.7, 3.23, 33.24], [-4.69, 2.27, 31.87], [-2.69, 3.23, 30.6], [-4.68, 2.27, 29.29], [-6.65, 1.34, 27.94], [-4.62, 2.34, 26.73], [-2.63, 3.13, 25.38], [-4.86, 2.64, 24.36], [-3.53, -4.44, 34.48], [-5.74, 4.19, 33.24], [-3.52, -4.43, 31.87], [-5.74, 4.19, 30.6], [-3.52, -4.43, 29.29], [-5.57, -5.44, 27.96], [-3.64, -4.47, 26.66], [-5.87, 4.36, 25.53], [-6.96, 3.52, 23.45], [-6.57, -3.48, 34.48], [-4.58, -2.52, 33.24], [-6.57, -3.47, 31.87], [-4.58, -2.52, 30.6], [-6.57, -3.48, 29.29], [-2.6, 3.24, 27.95], [-6.42, -3.53, 26.64], [-4.48, -2.51, 25.19], [-6.36, -3.37, 23.88], [-8.68, 0.36, 34.48], [-6.68, 1.31, 33.24], [-8.67, 0.36, 31.87], [-6.68, 1.32, 30.6], [-8.67, 0.36, 29.29], [-0.55, -0.63, 27.96], [-8.65, 0.38, 26.72], [-6.72, 1.39, 25.33], [-8.48, 0.05, 24.3], [-1.64, 1.31, 34.48], [-5.52, -5.4, 33.24], [-1.64, 1.32, 31.87], [-5.52, -5.39, 30.6], [-1.64, 1.32, 29.29], [-3.69, 0.39, 27.96], [-1.67, 1.24, 26.65], [-5.49, -5.38, 25.17], [-1.74, 1.07, 24.11], [-3.75, 5.15, 34.48], [-7.63, -1.56, 33.24], [-3.74, 5.15, 31.87], [-7.62, -1.56, 30.6], [-3.74, 5.15, 29.29], [-5.79, 4.2, 28.01], [-3.76, 5.06, 26.71], [-7.55, -1.7, 25.51], [-3.67, 5.08, 24.14]], "largest_force_eV_per_A": 0.066}, "notes_on_the_results": {"warnings": ["Alone, the slab of B₄C has states deep in its gap, as a face that isn't fully reconstructed does. Its bare levels, the dipole and the work may therefore be far from a real surface's, and so may the line-up where the crystals hardly bond."]}, "run_times": ["structure search with the learned potential PET-MAD and D3 (252 atoms): 713 s on 16 vCPUs (Intel Xeon).", "r²SCAN+rVV10 potentials and edges of a bulk crystal in our DFT code (15 atoms): 5 s on 16 vCPUs (AMD EPYC).", "HSE06 band edges of a bulk crystal in our DFT code (15 atoms): 6 s on 16 vCPUs (AMD EPYC).", "r²SCAN+rVV10 relaxation of a slab in our DFT code, 5 runs (72 to 252 atoms): 134 to 928 s each on 16 vCPUs (AMD EPYC, Intel Xeon).", "r²SCAN+rVV10 single point of a slab in our DFT code, 5 runs (72 to 252 atoms): 87 to 551 s each on 16 vCPUs (AMD EPYC, Intel Xeon)."]}